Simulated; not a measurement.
{"subject": "Diffusion of the Si vacancy along the (110) twin boundary of NiSi (MnP type)", "series": ["Vacancies, alone or with a guest, diffusing along the (110) twin boundary of NiSi (MnP type), in which the moving element changes", "Diffusion of the Si vacancy along grain boundaries of NiSi (MnP type), in which the boundary changes"], "method": "Plane-wave PAW r²SCAN, at a cutoff of 480 eV, with no spin–orbit coupling, zero-point energy, tunnelling or entropy. The periodic cell has 144 sites and one defect, 8.3 Å from its images. Its size is fixed, as are the atoms at its second boundary, 12.5 Å away. The perfect crystal's cell has 96 sites, and meshes that are about as dense. A learned potential proposed the defect's forms and the hops between them, some of several atoms at once, within about 4.5 Å of the boundary. An optimiser of ours then relaxed on r²SCAN's forces the forms that might be lowest, and the forms and saddles of the lowest routes, aiming at 0.03 eV/Å, on 6 k-points and with a Gaussian smearing of 0.25 eV. Those runs had no spin. Each relaxed hop was traced from end to end, in steps that move no atom by more than about 1 Å, so a short one may have no points but its ends and its top. No frequencies were calculated. Each energy is a single point on 36 k-points, with a search for lower electronic states, extrapolated from a smearing of 0.15 eV. There the program solves a few k-points and interpolates to the rest, and the search's trials take a coarser mesh. The other methods are such single points on r²SCAN's deciding structures, on 36 k-points, scaled to their own volume of NiSi: PBEsol (360 eV, lengths × 0.9978) and RPBE (360 eV, lengths × 1.0162). Lengths, charges and moments are r²SCAN's. A route is a chain of hops that carries the defect on without end, at least partly along the named direction, and its migration barrier is its highest point over that defect's lowest form. Either element could hop into the vacancy, making antisites near it (up to three in the search's starts), so the defect is any such group that lacks one Si atom, and it travels whole. Routes that need a second vacancy are left out. The clean boundary has the crystal's composition, and a strongly bound defect may mean that a real one doesn't. Each migration barrier counts from the lowest state in its own cell, so where the boundary binds the mover it can have a higher one than the crystal and still carry more.", "known_errors": "In random cases without a gap, a second search, twice as hard and on another potential, changed the easiest direction's value by 0.03 eV on average (2% of the mean value), and by over 0.1 eV in 4 of 32, and the other direction's by 0.02 eV on average (1% of the mean value), and by over 0.1 eV in 3 of 32. In tests, mostly of metals' grain boundaries, a new search in a cell of about twice the area changed the easiest direction's value by 0.15 eV on average (8% of the mean value), and by over 0.1 eV in 7 of 12, and the other direction's by 0.13 eV on average (6% of the mean value), and by over 0.1 eV in 3 of 11. One ordered boundary or interface at 0 K isn't a real one, which is more disordered and has many routes. ", "lab_check": "Too few measurements could be compared to pass or fail our migration barriers in conducting compounds. The mean error of r²SCAN was 1.56 eV for 3 loosely measured activation energies of guests in films of TiN (205% of their size, with all of ours too high). Such measurements disagree widely, and a film may have open gaps between its grains.", "clean_boundary": {"method": "r²SCAN", "crystal": "MnP type", "disorientation_deg": 66.63, "energy_J_m2": 0.647, "excess_volume_A": -0.05, "work_of_separation_J_m2": 3.24, "roomiest_hole_radius_A": 1.94, "roomiest_hole_radius_in_the_bulk_A": 1.93, "repeat_in_coincidence_cells": 1, "found_by": "A search of 999 trials on interatomic potentials, ranked by the learned PET-MAD, varied the grains' slide, the boundary's number of atoms and its repeat, at the crystal's composition. r²SCAN relaxed the lowest candidates, and this is the lowest of those that ended soundly, or the simplest that ties with it."}, "in_the_perfect_crystal": [{"defect": "the Si vacancy", "searched": {"PET-MAD": {"starts": 283, "forms": 169, "paths": 51}, "r²SCAN": {"forms": 7, "paths": 1}}, "forms": [{"form": "A", "emptiest_Si_site_before_it_was_emptied": {"neighbours_A": {"Ni": [2.26, 2.31, 2.31, 2.36, 2.39, 2.39], "Si": [2.65, 2.65]}, "next_atom_beyond_those_A": 3.16, "Voronoi_volume_A3": 12.3}, "nearest_atom_to_that_site_now_A": 2.25, "over_the_lowest_form_eV": {"r²SCAN": 0.0}}, {"form": "B", "antisites": ["Ni on Si, 2.4 Å from the empty site"], "element_of_the_empty_site": "Ni", "emptiest_Ni_site_before_it_was_emptied": {"neighbours_A": {"Si": [2.26, 2.31, 2.31, 2.36, 2.39, 2.39], "Ni": [2.64, 2.64, 2.69, 2.69]}, "next_atom_beyond_those_A": 3.34, "Voronoi_volume_A3": 11.5}, "nearest_atom_to_that_site_now_A": 1.88, "over_the_lowest_form_eV": {"r²SCAN": 1.13}}, {"form": "C", "emptiest_Si_site_before_it_was_emptied": {"neighbours_A": {"Ni": [2.26, 2.31, 2.31, 2.36, 2.39, 2.39], "Si": [2.65, 2.65]}, "next_atom_beyond_those_A": 3.16, "Voronoi_volume_A3": 12.3}, "nearest_atom_to_that_site_now_A": 1.8, "host_atoms_well_off_their_sites": 1, "over_the_lowest_form_eV": {"r²SCAN": 1.26}}, {"form": "D", "antisites": ["Ni on Si, 4.7 Å from the empty site"], "element_of_the_empty_site": "Ni", "emptiest_Ni_site_before_it_was_emptied": {"neighbours_A": {"Si": [2.26, 2.31, 2.31, 2.36, 2.39, 2.39], "Ni": [2.64, 2.64, 2.69, 2.69]}, "next_atom_beyond_those_A": 3.34, "Voronoi_volume_A3": 11.5}, "nearest_atom_to_that_site_now_A": 2.08, "over_the_lowest_form_eV": {"r²SCAN": 1.77}}, {"form": "E", "antisites": ["Ni on Si, 4.0 Å from the empty site"], "element_of_the_empty_site": "Ni", "emptiest_Ni_site_before_it_was_emptied": {"neighbours_A": {"Si": [2.26, 2.31, 2.31, 2.36, 2.39, 2.39], "Ni": [2.64, 2.64, 2.69, 2.69]}, "next_atom_beyond_those_A": 3.34, "Voronoi_volume_A3": 11.5}, "nearest_atom_to_that_site_now_A": 2.12, "over_the_lowest_form_eV": {"r²SCAN": 1.79}}, {"form": "F", "antisites": ["Ni on Si, 3.8 Å from the empty site"], "element_of_the_empty_site": "Ni", "emptiest_Ni_site_before_it_was_emptied": {"neighbours_A": {"Si": [2.26, 2.31, 2.31, 2.36, 2.39, 2.39], "Ni": [2.64, 2.64, 2.69, 2.69]}, "next_atom_beyond_those_A": 3.34, "Voronoi_volume_A3": 11.5}, "nearest_atom_to_that_site_now_A": 2.08, "over_the_lowest_form_eV": {"r²SCAN": 1.8}}], "main_hops": [{"hop": 1, "between_forms": ["A", "A"], "atoms_that_move_A": [["Si", 2.42]], "Si_at_the_top": {"neighbours_A": {"Ni": [2.13, 2.15]}, "next_atom_beyond_those_A": 2.46, "Voronoi_volume_A3": 14.4, "Bader_charge_e": 0.64}, "top_over_its_two_ends_eV": {"r²SCAN": [0.96, 0.96]}, "top_over_the_lowest_form_eV": {"r²SCAN": 0.96}}], "lowest_route_in_any_direction": {"hops_in_a_repeat": 2, "repeat_A": 3.34, "highest_hop": 1, "migration_barrier_eV": {"r²SCAN": 0.96, "PBEsol": 0.95, "RPBE": 0.88}}}], "at_the_boundary": [{"defect": "the Si vacancy", "searched": {"PET-MAD": {"starts": 791, "forms": 257, "paths": 135}, "r²SCAN": {"forms": 8, "paths": 4}}, "forms": [{"form": "A", "emptiest_Si_site_before_it_was_emptied": {"height_A": 0.41, "neighbours_A": {"Ni": [2.31, 2.33, 2.35, 2.35, 2.44, 2.64, 2.64], "Si": [2.5, 2.6, 2.66]}, "next_atom_beyond_those_A": 3.26, "Voronoi_volume_A3": 11.8}, "nearest_atom_to_that_site_now_A": 2.27, "over_the_lowest_form_eV": {"r²SCAN": 0.0}}, {"form": "B", "emptiest_Si_site_before_it_was_emptied": {"height_A": 0.97, "neighbours_A": {"Ni": [2.28, 2.29, 2.29, 2.31, 2.33], "Si": [2.5, 2.54, 2.6]}, "next_atom_beyond_those_A": 3.17, "Voronoi_volume_A3": 12.1}, "nearest_atom_to_that_site_now_A": 2.2, "over_the_lowest_form_eV": {"r²SCAN": 0.02}}, {"form": "C", "emptiest_Si_site_before_it_was_emptied": {"height_A": 1.93, "neighbours_A": {"Ni": [2.28, 2.29, 2.3, 2.34, 2.36, 2.4], "Si": [2.59, 2.66]}, "next_atom_beyond_those_A": 3.16, "Voronoi_volume_A3": 12.0}, "nearest_atom_to_that_site_now_A": 2.23, "over_the_lowest_form_eV": {"r²SCAN": 0.29}}, {"form": "D", "emptiest_Si_site_before_it_was_emptied": {"height_A": 3.64, "neighbours_A": {"Ni": [2.25, 2.28, 2.33, 2.37, 2.38, 2.43], "Si": [2.67, 2.69]}, "next_atom_beyond_those_A": 3.1, "Voronoi_volume_A3": 12.4}, "nearest_atom_to_that_site_now_A": 2.22, "over_the_lowest_form_eV": {"r²SCAN": 0.59}}, {"form": "E", "emptiest_Si_site_before_it_was_emptied": {"height_A": 3.27, "neighbours_A": {"Ni": [2.28, 2.31, 2.33, 2.36, 2.37, 2.37], "Si": [2.54, 2.67]}, "next_atom_beyond_those_A": 3.14, "Voronoi_volume_A3": 12.2}, "nearest_atom_to_that_site_now_A": 2.26, "over_the_lowest_form_eV": {"r²SCAN": 0.62}}, {"form": "F", "emptiest_Si_site_before_it_was_emptied": {"height_A": 2.24, "neighbours_A": {"Ni": [2.28, 2.32, 2.33, 2.39, 2.4, 2.44], "Si": [2.59, 2.66]}, "next_atom_beyond_those_A": 3.1, "Voronoi_volume_A3": 12.5}, "nearest_atom_to_that_site_now_A": 2.27, "over_the_lowest_form_eV": {"r²SCAN": 0.68}}, {"form": "G", "antisites": ["Ni on Si, 4.8 Å from the empty site", "Si on Ni, 2.7 Å from the empty site"], "atoms_between_sites": ["Ni"], "element_of_the_empty_site": "Ni", "emptiest_Ni_site_before_it_was_emptied": {"height_A": 2.86, "neighbours_A": {"Si": [2.28, 2.28, 2.33, 2.35, 2.37, 2.44], "Ni": [2.62, 2.67, 2.67, 2.7]}, "next_atom_beyond_those_A": 3.27, "Voronoi_volume_A3": 11.5}, "nearest_atom_to_that_site_now_A": 1.26, "host_atoms_well_off_their_sites": 1, "over_the_lowest_form_eV": {"r²SCAN": 0.79}}, {"form": "H", "antisites": ["Ni on Si, 3.8 Å from the empty site", "Si on Ni, 2.3 Å from the empty site"], "element_of_the_empty_site": "Si", "emptiest_Si_site_before_it_was_emptied": {"height_A": 0.97, "neighbours_A": {"Ni": [2.28, 2.29, 2.29, 2.31, 2.33], "Si": [2.5, 2.54, 2.6]}, "next_atom_beyond_those_A": 3.17, "Voronoi_volume_A3": 12.1}, "nearest_atom_to_that_site_now_A": 2.14, "over_the_lowest_form_eV": {"r²SCAN": 0.81}}], "main_hops": [{"hop": 1, "between_forms": ["B", "A"], "atoms_that_move_A": [["Si", 2.02]], "Si_at_the_top": {"height_A": 0.02, "neighbours_A": {"Ni": [2.19, 2.29, 2.31]}, "next_atom_beyond_those_A": 2.64, "Voronoi_volume_A3": 14.0, "Bader_charge_e": 0.49}, "top_over_its_two_ends_eV": {"r²SCAN": [0.27, 0.29]}, "top_over_the_lowest_form_eV": {"r²SCAN": 0.29}}, {"hop": 2, "between_forms": ["A", "B"], "atoms_that_move_A": [["Si", 2.34]], "Si_at_the_top": {"height_A": 0.63, "neighbours_A": {"Ni": [2.11, 2.13]}, "next_atom_beyond_those_A": 2.44, "Voronoi_volume_A3": 14.2, "Bader_charge_e": 0.65}, "top_over_its_two_ends_eV": {"r²SCAN": [0.68, 0.66]}, "top_over_the_lowest_form_eV": {"r²SCAN": 0.68}}], "lowest_route_along_[001]": {"hops_in_a_repeat": 4, "repeat_A": {"[001]": 5.57, "[1-10]": 6.11}, "highest_hop": 2, "migration_barrier_eV": {"r²SCAN": 0.68, "PBEsol": 0.61, "RPBE": 0.61}}, "lowest_route_along_[1-10]": {"hops_in_a_repeat": 4, "repeat_A": {"[001]": 5.57, "[1-10]": 6.11}, "highest_hop": 2, "migration_barrier_eV": {"r²SCAN": 0.68, "PBEsol": 0.61, "RPBE": 0.61}}}], "result": {"in the perfect crystal": {"migration_barrier_eV": {"r²SCAN": 0.96, "PBEsol": 0.95, "RPBE": 0.88}}, "along [001]": {"migration_barrier_eV": {"r²SCAN": 0.68, "PBEsol": 0.61, "RPBE": 0.61}}, "along [1-10]": {"migration_barrier_eV": {"r²SCAN": 0.68, "PBEsol": 0.61, "RPBE": 0.61}}, "segregation_energy_eV_negative_if_bound": {"r²SCAN": -0.63, "PBEsol": -0.68, "RPBE": -0.57}, "easiest_top_over_the_lowest_state_in_the_perfect_crystal_eV": {"r²SCAN": 0.05, "PBEsol": -0.06, "RPBE": 0.05}, "easiest_direction_less_the_perfect_crystal_eV": {"r²SCAN": -0.28, "PBEsol": -0.34, "RPBE": -0.27}, "agreement": "The methods agree on the sign. In r²SCAN, PBEsol and RPBE the migration barrier is lower along the boundary. They span 0.07 eV, or 21% of the largest.", "with_the_segregation_energy_counted": {"about": "That difference plus the segregation energy is the change in the activation energy of the flux that this defect carries, while it's dilute and in equilibrium with the perfect crystal. A strongly bound one soon fills its sites, and then gains less. Another defect may carry more.", "easiest_direction_less_the_perfect_crystal_eV": {"r²SCAN": -0.92, "PBEsol": -1.02, "RPBE": -0.84}, "agreement": "The methods agree on the sign. In r²SCAN, PBEsol and RPBE that flux has a lower activation energy along the boundary. They span 0.18 eV, or 18% of the largest."}, "log10_rates": {"about": "The common logarithm of (kT/h) exp(−E/kT), per second, with that migration barrier as E. The prefactor is assumed, and entropies and correlation are left out, so it may be off by a few powers of ten. It's for a defect that is already there.", "at_100_C": {"easiest direction": {"r²SCAN": 3.7, "PBEsol": 4.7, "RPBE": 4.7, "spread": 1.0}, "perfect crystal": {"r²SCAN": -0.1, "PBEsol": 0.1, "RPBE": 1.0, "spread": 1.1}}, "at_400_C": {"easiest direction": {"r²SCAN": 8.1, "PBEsol": 8.6, "RPBE": 8.6, "spread": 0.5}, "perfect crystal": {"r²SCAN": 6.0, "PBEsol": 6.0, "RPBE": 6.6, "spread": 0.6}}}}, "structures": {"of": "the Si vacancy, at the boundary, relaxed in r²SCAN", "cell_A": [[5.5689, 6.1081, 0.0], [-5.5689, 6.1081, 0.0], [0.0, 0.0, 25.0817]], "boundary_at_z_A": 12.54, "symbols": "Ni Ni Ni Ni Ni Ni Ni Ni Ni Ni Ni Ni Si Si Si Si Si Si Si Si Si Si Si Si Ni Ni Ni Ni Ni Ni Ni Ni Ni Ni Ni Ni Ni Ni Ni Ni Ni Ni Ni Ni Ni Ni Ni Ni Ni Ni Ni Ni Ni Ni Ni Ni Ni Ni Ni Ni Ni Ni Ni Ni Ni Ni Ni Ni Ni Ni Ni Ni Ni Ni Ni Ni Ni Ni Ni Ni Ni Ni Ni Ni Si Si Si Si Si Si Si Si Si Si Si Si Si Si Si Si Si Si Si Si Si Si Si Si Si Si Si Si Si Si Si Si Si Si Si Si Si Si Si Si Si Si Si Si Si Si Si Si Si Si Si Si Si Si Si Si Si Si Si", "lowest_form_A": [[5.26, 5.53, 0.01], [3.11, 4.83, 1.3], [0.39, 1.62, 1.34], [3.17, 4.68, 23.75], [0.33, 1.78, 23.78], [2.47, 2.48, 25.08], [5.26, 11.64, 0.01], [3.11, 10.94, 1.3], [0.39, 7.73, 1.34], [3.17, 10.78, 23.75], [0.33, 7.89, 23.78], [2.47, 8.59, 25.08], [4.61, 3.31, 0.41], [3.81, 0.9, 0.97], [0.95, 5.47, 1.93], [3.74, 2.42, 23.15], [1.02, 3.96, 24.11], [1.82, 0.26, 24.67], [4.61, 9.42, 0.41], [3.81, 7.01, 0.97], [0.95, 11.58, 1.93], [3.74, 8.52, 23.15], [1.02, 10.06, 24.11], [1.82, 6.37, 24.67], [5.23, 3.76, 2.74], [2.46, 0.78, 2.87], [0.34, 5.91, 4.17], [3.12, 2.93, 4.21], [5.23, 1.94, 5.55], [2.45, 5.06, 5.6], [0.33, 4.05, 6.97], [3.11, 1.06, 7.02], [5.22, 0.07, 8.36], [2.44, 3.2, 8.4], [0.34, 2.22, 9.78], [3.1, 5.4, 9.76], [2.43, 1.37, 11.2], [5.29, 4.28, 11.3], [3.11, 3.54, 12.57], [0.41, 0.6, 12.54], [2.5, 1.27, 13.86], [5.21, 4.49, 13.9], [0.35, 2.35, 15.24], [3.13, 5.33, 15.29], [5.24, 0.19, 16.7], [2.44, 3.19, 16.71], [0.35, 4.15, 18.05], [3.12, 1.03, 18.11], [5.24, 2.03, 19.49], [2.46, 5.02, 19.52], [0.35, 6.0, 20.87], [3.13, 2.87, 20.9], [5.24, 3.84, 22.21], [2.44, 0.71, 22.34], [5.22, 9.86, 2.74], [2.46, 6.89, 2.87], [0.34, 12.01, 4.18], [3.13, 9.04, 4.21], [5.23, 8.04, 5.56], [2.44, 11.17, 5.61], [0.33, 10.15, 6.99], [3.13, 7.16, 7.04], [5.22, 6.2, 8.39], [2.44, 9.31, 8.4], [0.31, 8.33, 9.67], [3.13, 11.47, 9.82], [2.32, 7.57, 11.23], [5.25, 10.33, 11.26], [3.1, 9.72, 12.55], [0.33, 6.67, 12.54], [2.43, 7.46, 13.91], [5.22, 10.6, 13.84], [0.35, 8.46, 15.3], [3.14, 11.44, 15.39], [5.23, 6.31, 16.64], [2.46, 9.28, 16.73], [0.34, 10.26, 18.06], [3.14, 7.14, 18.11], [5.24, 8.14, 19.48], [2.45, 11.13, 19.53], [0.35, 12.1, 20.87], [3.14, 8.98, 20.91], [5.24, 9.95, 22.21], [2.44, 6.81, 22.34], [1.89, 3.08, 2.25], [4.67, 1.52, 3.28], [3.71, 5.15, 3.65], [0.93, 3.64, 4.67], [1.86, 1.21, 5.11], [4.65, 5.77, 6.1], [3.7, 3.33, 6.49], [0.91, 1.8, 7.51], [1.84, 5.46, 7.89], [4.63, 3.98, 8.97], [3.69, 1.48, 9.27], [0.91, 6.03, 10.33], [1.91, 3.7, 10.66], [4.55, 2.13, 11.58], [0.98, 2.8, 12.92], [1.9, 5.26, 13.32], [4.66, 0.64, 14.46], [3.71, 3.03, 14.78], [0.93, 4.6, 15.74], [1.86, 0.95, 16.15], [4.62, 2.45, 17.19], [3.72, 4.9, 17.58], [0.92, 0.31, 18.58], [1.86, 2.75, 18.98], [4.65, 4.29, 19.97], [3.73, 0.61, 20.42], [0.94, 2.11, 21.43], [1.88, 4.59, 21.8], [4.68, 0.03, 22.84], [1.89, 9.19, 2.25], [4.67, 7.63, 3.29], [3.71, 11.26, 3.65], [0.94, 9.76, 4.67], [1.87, 7.32, 5.11], [4.64, 11.88, 6.09], [3.7, 9.44, 6.49], [0.93, 7.89, 7.47], [1.83, 11.58, 7.92], [4.65, 10.05, 8.95], [3.68, 7.6, 9.35], [0.87, 12.14, 10.35], [1.83, 9.77, 10.62], [4.45, 8.08, 11.7], [3.78, 11.9, 12.12], [0.94, 8.91, 12.96], [1.77, 11.31, 13.49], [4.6, 6.75, 14.3], [3.71, 9.16, 14.78], [0.93, 10.69, 15.8], [1.87, 7.04, 16.17], [4.65, 8.55, 17.17], [3.73, 10.99, 17.61], [0.94, 6.42, 18.6], [1.87, 8.86, 18.99], [4.65, 10.39, 19.97], [3.73, 6.72, 20.42], [0.94, 8.22, 21.44], [1.88, 10.7, 21.8], [4.68, 6.13, 22.83]], "top_of_the_easiest_route_A": [[5.26, 5.53, 0.01], [3.11, 4.83, 1.3], [0.39, 1.62, 1.34], [3.17, 4.68, 23.75], [0.33, 1.78, 23.78], [2.47, 2.48, 25.08], [5.26, 11.64, 0.01], [3.11, 10.94, 1.3], [0.39, 7.73, 1.34], [3.17, 10.78, 23.75], [0.33, 7.89, 23.78], [2.47, 8.59, 25.08], [4.61, 3.31, 0.41], [3.81, 0.9, 0.97], [0.95, 5.47, 1.93], [3.74, 2.42, 23.15], [1.02, 3.96, 24.11], [1.82, 0.26, 24.67], [4.61, 9.42, 0.41], [3.81, 7.01, 0.97], [0.95, 11.58, 1.93], [3.74, 8.52, 23.15], [1.02, 10.06, 24.11], [1.82, 6.37, 24.67], [5.22, 3.76, 2.74], [2.45, 0.8, 2.87], [0.34, 5.93, 4.17], [3.12, 2.94, 4.21], [5.22, 1.97, 5.54], [2.44, 5.09, 5.59], [0.33, 4.08, 6.97], [3.11, 1.09, 7.01], [5.2, 0.11, 8.33], [2.43, 3.27, 8.4], [0.34, 2.22, 9.82], [3.11, 5.49, 9.84], [2.43, 1.39, 11.2], [5.23, 4.37, 11.28], [3.07, 3.51, 12.58], [0.46, 0.51, 12.55], [2.49, 1.22, 13.83], [5.24, 4.39, 13.9], [0.35, 2.29, 15.21], [3.13, 5.26, 15.29], [5.25, 0.15, 16.69], [2.45, 3.14, 16.7], [0.36, 4.11, 18.04], [3.13, 0.99, 18.1], [5.24, 2.0, 19.48], [2.46, 4.99, 19.52], [0.35, 5.98, 20.87], [3.14, 2.85, 20.9], [5.25, 3.84, 22.21], [2.45, 0.7, 22.34], [5.22, 9.87, 2.74], [2.46, 6.9, 2.87], [0.34, 12.03, 4.18], [3.12, 9.05, 4.21], [5.22, 8.07, 5.57], [2.44, 11.19, 5.6], [0.32, 10.19, 6.99], [3.12, 7.21, 7.04], [5.22, 6.26, 8.39], [2.43, 9.36, 8.39], [0.28, 8.41, 9.64], [3.14, 11.5, 9.79], [2.18, 7.64, 11.11], [5.26, 10.4, 11.21], [3.12, 9.64, 12.52], [0.31, 6.64, 12.53], [2.5, 7.36, 13.78], [5.19, 10.54, 13.81], [0.37, 8.38, 15.26], [3.14, 11.38, 15.4], [5.24, 6.25, 16.66], [2.47, 9.22, 16.72], [0.35, 10.22, 18.06], [3.14, 7.1, 18.1], [5.25, 8.11, 19.48], [2.46, 11.1, 19.53], [0.35, 12.09, 20.87], [3.14, 8.96, 20.91], [5.25, 9.94, 22.21], [2.45, 6.81, 22.34], [1.89, 3.08, 2.25], [4.66, 1.54, 3.28], [3.71, 5.17, 3.65], [0.93, 3.67, 4.67], [1.84, 1.24, 5.11], [4.64, 5.8, 6.11], [3.7, 3.37, 6.49], [0.91, 1.86, 7.53], [1.84, 5.51, 7.91], [4.6, 4.05, 8.96], [3.68, 1.54, 9.26], [0.84, 6.06, 10.28], [1.9, 3.73, 10.66], [4.56, 2.16, 11.58], [0.85, 2.74, 12.74], [1.81, 5.16, 13.37], [4.64, 0.57, 14.45], [3.7, 2.96, 14.76], [0.92, 4.54, 15.74], [1.87, 0.91, 16.14], [4.64, 2.4, 17.17], [3.72, 4.85, 17.57], [0.93, 0.27, 18.58], [1.88, 2.72, 18.98], [4.66, 4.26, 19.97], [3.73, 0.59, 20.41], [0.94, 2.1, 21.43], [1.89, 4.58, 21.79], [4.68, 0.02, 22.83], [1.89, 9.19, 2.25], [4.66, 7.65, 3.29], [3.71, 11.28, 3.65], [0.93, 9.78, 4.67], [1.86, 7.34, 5.11], [4.64, 11.91, 6.08], [3.71, 9.48, 6.49], [0.92, 7.93, 7.46], [1.83, 11.62, 7.89], [4.67, 10.06, 8.96], [3.71, 7.7, 9.35], [0.9, 12.17, 10.31], [1.8, 9.84, 10.62], [4.04, 7.04, 11.91], [3.76, 11.88, 12.1], [0.97, 8.85, 12.95], [1.81, 11.22, 13.5], [4.66, 6.66, 14.37], [3.71, 9.09, 14.75], [0.93, 10.62, 15.81], [1.9, 6.98, 16.14], [4.66, 8.5, 17.15], [3.73, 10.94, 17.61], [0.94, 6.38, 18.59], [1.88, 8.82, 18.99], [4.66, 10.37, 19.97], [3.73, 6.7, 20.41], [0.94, 8.21, 21.43], [1.89, 10.68, 21.8], [4.68, 6.13, 22.83]]}, "run_times": ["search for forms and paths on the learned potential PET-MAD (143 atoms): 4,146 s on 16 vCPUs (AMD EPYC).", "r²SCAN relaxations of forms, paths and saddles in the DFT code, 16 runs (95 to 143 atoms): 81 to 887 s each on 8 vCPUs (AMD EPYC).", "search for forms and paths on the learned potential PET-MAD, 7 runs (95 to 143 atoms): 2 to 1,118 s each on 8 vCPUs (AMD EPYC, Intel Xeon).", "r²SCAN single point, with a search for lower electronic states, in the DFT code, 5 runs (143 to 144 atoms): 32 to 40 s each on one H200.", "r²SCAN single point, with a search for lower electronic states, in the DFT code, 6 runs (143 atoms): 652 to 785 s each on 16 vCPUs (AMD EPYC, Intel Xeon).", "PBEsol stresses of the perfect crystal, for its lattice, in the DFT code (8 atoms): 54 s on 16 vCPUs (AMD EPYC).", "PBEsol single point, with a search for lower electronic states, in the DFT code, 4 runs (143 to 144 atoms): 20 to 26 s each on one H200.", "RPBE stresses of the perfect crystal, for its lattice, in the DFT code (8 atoms): 49 s on 16 vCPUs (AMD EPYC).", "RPBE single point, with a search for lower electronic states, in the DFT code, 4 runs (143 to 144 atoms): 19 to 23 s each on one H200.", "r²SCAN single point, with a search for lower electronic states, in the DFT code, 8 runs (95 to 96 atoms): 359 to 558 s each on 8 vCPUs (AMD EPYC).", "PBEsol single point, with a search for lower electronic states, in the DFT code, 3 runs (95 to 96 atoms): 172 to 238 s each on 8 vCPUs (AMD EPYC).", "RPBE single point, with a search for lower electronic states, in the DFT code, 3 runs (95 to 96 atoms): 156 to 223 s each on 8 vCPUs (AMD EPYC)."]}